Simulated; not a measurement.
{"reaction": "VOCl3 + CH3 → VOCl2 + CH3Cl", "what": "Abstraction in the gas: CH3 takes Cl from V.", "about": "One reaction of two uncharged molecules in the gas. The first is a precursor for atomic layer or chemical vapour deposition, a fragment of one or the product of its earlier exchanges, and the other a co-reactant, etchant, by-product or radical that it may meet. Such reactions run where doses overlap, and are only analogues of those on a surface. The reaction was listed by rule, so the same pair may react faster in another way, and its molecules may never have been made. Each is taken as a monomer, though some, such as BH3 and many of Al's, dimerise. Formulas show which atoms are joined, and no multiple bonds.", "method": {"program": "PySCF 2.15.1, in Gaussian basis sets with density fitting. Elements beyond Kr have scalar-relativistic core potentials, and lighter ones no relativity.", "search": "The learned potential OrbMol-v2 searched each molecule's shapes, conformers and spins. It sought the path from random guesses with the bonds half made, and by drawing the free molecules together, and followed each saddle down on both sides. Isomers of one complex are taken to interconvert freely.", "structures": "The lowest few forms of each molecule and the lowest path's saddles were relaxed in ωB97X-D3(BJ), in def2-TZVP with def2-SVP on C and H. So were that path's intermediates, and the reactants' complex and the deepest one where the potential binds them by over 34 kJ/mol, in one whole spin. That functional also gave the harmonic vibrations (by finite differences), the dipoles, the Mayer bond orders and the Hirshfeld charges, whose free atoms are spherical, spin-restricted Hartree–Fock ones.", "energies": "Single points on those structures in def2-TZVPD, with no counterpoise correction. ωB97M-V is the main method, and each molecule has the spin that is lowest in it. Open shells are unrestricted, and so is a singlet saddle, pair's complex or molecule with a partly filled d shell, where ωB97X-D3(BJ) finds that lower. Those states were tested for stability only in that functional, from which the others start. The d⁰ molecules of Cr, Ru and Os were tested too, unless a doubt says otherwise, but are taken as open shells only where all four functionals prefer that by 8 kJ/mol or more, since exact exchange favours it. Other singlet molecules are restricted and untested. r²SCAN has no exact exchange, and usually puts barriers too low. Spin–orbit coupling is left out, but for the levels of free O, OH and halogen atoms, which are from separate first-order PBE0 runs in our DFT code.", "CCSD(T)": "On restricted Hartree–Fock orbitals with a frozen core, in def2-TZVPP, plus MP2's change on going to def2-QZVPP. It isn't extrapolated to a complete basis. Transition metals' outer s and p shells, and the d shells of Ga to Br and In to I, are correlated in these valence bases with no counterpoise correction, which overbinds their saddles and complexes (by up to 26 kJ/mol, or 39%, in a few tests in MP2).", "thermal_terms": "Ideal gases at 1 bar, of rigid rotors with unscaled harmonic vibrations, each in one conformer. The entropy of modes under about 100 cm⁻¹ is damped by Grimme's formula. All the methods share these terms.", "rates": "Transition-state theory from the free reactants over each saddle, with Eckart's tunnelling. That is in series with their meeting, as hard spheres 5 Å across, and with the products' parting, by detailed balance with such a meeting (or for a single product, with its falling apart at kT/h). They're forward rates, in the limit of high pressure, with any complex in a steady state. An error of 10 kJ/mol changes one eightfold at 300 °C. The shared entropies' error can be tenfold too, and isn't in the spread."}, "known_errors": ["Against measurements on small molecules, ωB97M-V missed three of our five marks. Its reaction enthalpies are off by 7 kJ/mol on average (8%) in 27 cases with no transition metal, which passed, and by 20 (24%) in 14 with one, which missed. Its 16 rates of abstraction are off threefold on average, which passed. Its 12 other rates are off twentyfold, and their changes between like cases by 106%, which missed. The worst are its only two of transition metals: Ti(NMe2)4 with NH3 is ten million times too slow, for no known reason, and Fe(CO)4 with H2, which changes spin, 20,000 times too fast. Its 20 activation energies are off by 7 kJ/mol (42%), which missed. In that order CCSD(T), which lacks that Ti case, is off by 6%, 16%, elevenfold, eightfold and 21%. Four more cases have no calculated rate. Nearly all the rates are of silanes and germanes, and none is of Mo, W, Ru, Rh or Ir, nor of an exchange between centres, a silylation, an addition to an oxo or a transfer of O.", "In 47 random cases with a rate, most of them small, a separate search from other random starts gave one over ten times higher in 1 (2%), by 300,000 times, and over ten times lower in 2.", "DFT refines only the potential's lowest saddle for a stage, unless that fails. "], "molecules": {"VOCl3": {"spin": "singlet", "reacting_bonds": ["V–Cl 2.12 Å, order 1.12"], "charges_e": ["V +0.45"], "dipole_D": 0.34, "symmetry_number": 3}, "CH3": {"spin": "doublet", "dipole_D": 0.0, "symmetry_number": 6}, "VOCl2": {"spin": "doublet", "charges_e": ["V +0.57"], "dipole_D": 0.05, "symmetry_number": 2}, "CH3Cl": {"spin": "singlet", "reacting_bonds": ["C–Cl 1.77 Å, order 0.97"], "charges_e": ["C -0.08"], "dipole_D": 1.95, "symmetry_number": 3}}, "reaction_enthalpy_at_298_K_kJ_mol": {"ωB97M-V": -66.9, "PW6B95-D3(BJ)": -51.6, "PBE0-D3(BJ)": -42.5, "r²SCAN-D4": 17.6, "CCSD(T)": -30.4, "range": "84.5 kJ/mol, 202% of their mean size", "signs": "differ"}, "of_which_zero_point_kJ_mol": 15.2, "reaction_entropy_at_298_K_J_mol_K": 23.8, "ωB97M-V_reaction_free_energy_at_1_bar_kJ_mol": {"100 °C": -75.4, "200 °C": -76.9, "300 °C": -78.0, "400 °C": -78.8}, "paths": [{"whole_spin": "doublet", "tries": 240, "path": "The lowest found. A lower one may exist.", "stages": [{"saddle_between": "the reactants' complex and the products' complex, by descents in DFT", "imaginary_mode_cm-1": "507i", "enthalpy_over_the_free_reactants_at_298_K_kJ_mol": {"ωB97M-V": 16.9, "PW6B95-D3(BJ)": 1.9, "PBE0-D3(BJ)": 2.5, "r²SCAN-D4": 0.1, "CCSD(T)": 23.3, "range": "23.2 kJ/mol, 260% of their mean size", "signs": "too near zero to tell"}, "of_which_zero_point_kJ_mol": 7.2, "entropy_at_298_K_J_mol_K": -112.4, "parting": ["V–Cl 2.13 Å, order 1.04"], "forming": ["C–Cl 2.58 Å, order 0.18"], "other_bonds_between_the_two": ["V–C 3.96 Å, order 0.14"], "charge_on_the_first_reactants_atoms_e": -0.09, "spin_on_them": 0.26, "structure_Å": "V 0.00 0.00 0.00; Cl -0.10 -0.40 2.11; Cl 1.49 1.46 -0.49; Cl -1.95 0.68 -0.54; O 0.27 -1.31 -0.75; C -3.77 0.14 1.20; H -4.04 -0.83 0.78; H -4.39 1.01 0.98; H -3.09 0.17 2.06"}], "lowest_complexes_found": [{"what": "the products' complex", "enthalpy_over_the_free_reactants_at_298_K_kJ_mol": {"ωB97M-V": -150.5, "PW6B95-D3(BJ)": -131.5, "PBE0-D3(BJ)": -124.8, "r²SCAN-D4": -63.2, "range": "87.3 kJ/mol, 74% of their mean size", "signs": "agree"}, "entropy_at_298_K_J_mol_K": -116.8, "parting": ["V–Cl 2.41 Å, order 0.47"], "forming": ["C–Cl 1.79 Å, order 0.89"], "charge_on_the_first_reactants_atoms_e": -0.2, "spin_on_them": 0.99}]}], "rates": {"°C": [100, 200, 300, 400], "log10_rate_constant_cm3_per_molecule_and_s": {"ωB97M-V": [-14.7, -14.1, -13.8, -13.5], "PW6B95-D3(BJ)": [-12.6, -12.5, -12.4, -12.3], "PBE0-D3(BJ)": [-12.7, -12.6, -12.5, -12.4], "r²SCAN-D4": [-12.4, -12.3, -12.3, -12.2], "CCSD(T)": [-15.6, -14.8, -14.3, -14.0], "range": [3.2, 2.5, 2.0, 1.8]}, "ωB97M-V_log10_chance_per_collision": [-5.5, -5.0, -4.6, -4.4], "ωB97M-V_limited_at_300_°C_by": "a saddle", "ωB97M-V_tunnelling_factor_at_the_highest_saddle": [1.2, 1.1, 1.1, 1.1]}, "run_times": ["search over shapes, conformers and spins, with the learned potential OrbMol-v2, 4 runs (4 to 5 atoms): 12 to 15 s each on 4 vCPUs (AMD EPYC, Intel Xeon).", "ωB97X-D3(BJ) relaxations and vibrations, and single points in four functionals, in PySCF (5 atoms): 162 s on 8 vCPUs (AMD EPYC).", "ωB97X-D3(BJ) relaxations and vibrations, and single points in four functionals, in PySCF, 2 runs (4 to 5 atoms): 17 to 38 s each on 4 vCPUs (AMD EPYC).", "ωB97X-D3(BJ) relaxations and vibrations, and single points in four functionals, in PySCF (4 atoms): 364 s on 16 vCPUs (Intel Xeon).", "search for a reaction's path, with the learned potential OrbMol-v2, 2 runs (9 atoms): 220 to 347 s each on 16 vCPUs (AMD EPYC).", "ωB97X-D3(BJ) saddle search and vibrations, and single points in four functionals, in PySCF (9 atoms): 1,923 s on 8 vCPUs (AMD EPYC).", "ωB97X-D3(BJ) relaxation of a complex, its vibrations, and single points in four functionals, in PySCF (9 atoms): 894 s on 8 vCPUs (AMD EPYC).", "CCSD(T) in a triple-zeta basis, and MP2 in that and a quadruple-zeta one, in PySCF (9 atoms): 7,081 s on 16 vCPUs (AMD EPYC).", "CCSD(T) in a triple-zeta basis, and MP2 in that and a quadruple-zeta one, in PySCF, 2 runs (4 to 5 atoms): 396 to 532 s each on 8 vCPUs (AMD EPYC, Intel Xeon).", "CCSD(T) in a triple-zeta basis, and MP2 in that and a quadruple-zeta one, in PySCF, 2 runs (4 to 5 atoms): 11 to 18 s each on 4 vCPUs (AMD EPYC)."]}